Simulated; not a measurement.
{"material": "Pnma TlAgTe(001) on F-43m BAs(110)", "family": "junctions of semiconductors and insulators", "design": {"substrate": "BAs", "film": "TlAgTe", "fit": 1}, "method": "One abrupt interface between two stoichiometric slabs in vacuum, at 0 K, with the film strained to the substrate. Indices are on the axes of each space group's standard setting. Each crystal was relaxed beforehand in r²SCAN+rVV10 in VASP. The learned potential PET-MAD ranked its faces and endings, and with D3 chose the arrangement, and but for magnetic metals and some other magnets set the film's thinning and inner displacements and each slab's far face, which DFT holds as they are. r²SCAN+rVV10 in our DFT code (PAW, 480 eV, dipole correction) relaxed up to 6 Å on each side of the interface, and the same atoms of each slab alone, for up to three pairs of endings. The values are those of the pair with the highest work of separation less the cost of its two cuts, which is the potential's less what the bare slabs gain in DFT. Band edges are those of the unstrained bulk crystals in HSE06, plus any spin–orbit shift from r²SCAN in VASP, lined up by the atoms' potentials in each slab's middle, and followed to the interface along any field there.", "check_against_measurements": {"summary": "The valence offsets were compared with published measurements on 103 pairs, whatever face was measured, and the conduction offsets on 40, many of them derived from measured gaps. They were 0.91 and 0.93 eV off (root mean square). Half of the valence offsets were within 0.38 eV, but 19 missed by over 1 eV, and the worst by 3.9 eV. Sorted afterwards, those with a face that is said to be made neutral by a partly filled plane, or with a warning of a field, did no better than predicting no change, and those with a gap of over 6 eV were about 1.2 eV off. The work and the dipole are unchecked. About a fifth of the library was added after this comparison: most of its magnets, ordered alloys and semimetals, every crystal of over 24 atoms, and those with Pr, Nd or a noble gas.", "properties": {"valence offset": {"bar": "missed, with a mean error in a change of 0.92 eV, against a bar of 0.35 and 1.76 for predicting no change", "least_change_taken_as_resolved": "0.95 eV"}, "conduction offset": {"bar": "missed, with a mean error in a change of 0.70 eV, against a bar of 0.35 and 1.42 for predicting no change", "least_change_taken_as_resolved": "0.95 eV"}}}, "known_limit": "Our DFT code often warns that a k-mesh, which is shifted off Γ, lacks the crystal's symmetry. For 107 bulk crystals with that warning, the HSE06 gaps were within 0.1 eV of VASP's. Its effect on the slabs is untested.", "warnings": ["Spin–orbit coupling may close or invert TlAgTe's gap, which these edges don't allow for, so they may be out by a few tenths of an eV.", "Nothing tests how far the two crystals would react in time, or whether this interface could be grown. Other faces, endings or oxygen contents can give very different values."], "caution": "Some of these results are doubtful; see the notes after them.", "substrate": {"formula": "BAs", "space_group": "F-43m", "lattice_lengths_A": [4.78, 4.78, 4.78], "face": "(110)", "cells_in_the_ending": 1, "outer_planes_before_relaxing": "BAs, BAs at 1.7 Å", "on_the_relaxed_bare_face": "each element's outermost atom lies at a depth of 0.0 Å for As and 0.5 Å for B", "hse06_gap_eV": 1.75, "r2scan_rvv10_gap_without_spin_orbit_coupling_eV": 1.34, "spin_orbit_coupling_included": true, "bare_ionisation_energy_eV": 5.45, "bare_electron_affinity_eV": 3.69}, "film": {"formula": "TlAgTe", "space_group": "Pnma", "lattice_lengths_A": [8.725, 4.876, 7.83], "face": "(001)", "cells_in_the_ending": 1, "outer_planes_before_relaxing": "Tl, AgTe at 0.6 Å, AgTe at 2.1 Å, Tl at 2.7 Å", "on_the_relaxed_bare_face": "each element's outermost atom lies at a depth of 0.0 Å for Tl, 0.7 Å for Te and 1.8 Å for Ag", "note": "The lattice lengths are the unstrained crystal's, and the bare levels the strained film's.", "hse06_gap_eV": 0.88, "r2scan_rvv10_gap_without_spin_orbit_coupling_eV": 0.83, "spin_orbit_coupling_included": true, "bare_ionisation_energy_eV": 4.46, "bare_electron_affinity_eV": 3.58}, "fit": "2 cells of TlAgTe(001) on 5 of BAs(110), with [010] along [001], in 80.8 Å² and 212 atoms; the film is strained by −2.0% and −3.1% in the plane and +3.6% along its normal", "values": {"valence_offset_eV": -0.05, "conduction_offset_eV": -0.93, "work_of_separation_J_per_m2": 0.73, "shortest_distance_across_A": 2.26, "interface_dipole_eV": -1.03, "alignment": "between types I and II, as the two valence edges are nearly level"}, "standard_errors": {}, "definitions": {"valence_offset_eV": "The film's valence edge less the substrate's.", "conduction_offset_eV": "The film's conduction edge less the substrate's.", "work_of_separation_J_per_m2": "The energy to part the interface into two relaxed slabs, with the film still strained.", "shortest_distance_across_A": "The shortest distance between an atom of the substrate and one of the film.", "interface_dipole_eV": "How far joining raises the film's levels against the substrate's, from where a common vacuum level puts them."}, "search": ["the learned potential PET-MAD, with D3's dispersion, relaxed 48 placings of 3 pairs of endings, and has a work of separation of 0.79 J/m² for this one", "BAs ends, before relaxing and in one cell of its face, in BAs, BAs at 1.7 Å", "TlAgTe ends, before relaxing and in one cell of its face, in Tl, AgTe at 0.6 Å, AgTe at 2.1 Å, Tl at 2.7 Å"], "other_endings": ["in the same DFT with TlAgTe ending in AgTe, Tl at 0.7 Å, Tl at 1.9 Å, AgTe at 2.5 Å, which ranks 0.15 J/m² behind: valence offset +0.12 eV, conduction offset −0.76 eV, dipole −0.64 eV and work of separation 0.69 J/m², with a bare ionisation energy of 4.69 eV for TlAgTe and Te–B nearest across (its joined cell's furthest atom, of Ag, moved 0.98 Å; less sure, for next to no gap in the joined cell and the start of a reaction or of mixing)", "in the same DFT with TlAgTe ending in Tl, AgTe at 1.8 Å, which ranks 0.35 J/m² behind: valence offset +0.24 eV, conduction offset −0.63 eV, dipole −0.85 eV and work of separation 0.39 J/m², with a bare ionisation energy of 4.35 eV for TlAgTe and Tl–B nearest across (its joined cell's furthest atom, of Tl, moved 1.78 Å; less sure, for a rearranged joined cell and a rearranged bare slab)"], "bonding": "shortest distance across 2.26 Å (Ag–B, the film's atom first); contacts within 1.17 times their covalent radii and 0.7 Å of both atoms' shortest: Ag–B 1.2 per nm² at 2.26 Å, Te–B 2.5 per nm² at 2.32–2.35 Å, Tl–B 2.5 per nm² at 2.42–2.48 Å, Ag–As 1.2 per nm² at 2.82 Å, Tl–As 2.5 per nm² at 2.89–2.95 Å", "structure": {"cell_A": [[0.0, 4.78, 0.0], [-16.901, 0.0, 0.0], [0.0, 0.0, 60.48]], "symbols": "B As B As B As B As B As B As B As B As B As B As B As B As B As B As B As B As B As B As B As B As B As B As B As B As B As B As B As B As B As B As B As B As B As B As B As B As B As B As B As B As B As B As B As B As B As B As B As B As B As B As B As B As B As B As B As B As B As B As B As B As B As B As B As B As B As B As B As B As B As B As Tl Te Ag Ag Te Tl Tl Te Ag Ag Te Tl Tl Te Ag Ag Te Tl Tl Te Ag Ag Te Tl Tl Te Ag Ag Te Tl Tl Te Ag Ag Te Tl Tl Te Ag Ag Te Tl Tl Te Ag Ag Te Tl Tl Te Ag Ag Te Tl Tl Te Ag Ag Te Tl Tl Te Ag Ag Te Tl Tl Te Ag Ag Te Tl", "substrate_atoms": 140, "positions_from_the_learned_potential_A": [[-11.83, 2.12, 7.07], [-13.52, 1.12, 6.55], [-13.52, 4.78, 8.37], [-11.83, 3.61, 8.39], [-11.83, 2.38, 10.09], [-13.52, 1.19, 10.07], [-13.52, 0.0, 11.77], [-11.83, 3.59, 11.77], [-11.83, 2.39, 13.46], [-13.52, 1.2, 13.46], [-13.52, 0.0, 15.15], [-11.83, 3.59, 15.15], [-11.83, 2.39, 16.84], [-13.52, 1.2, 16.84], [-13.52, 4.78, 18.53], [-11.83, 3.59, 18.53], [-11.83, 2.39, 20.22], [-13.52, 1.2, 20.22], [-13.52, 0.0, 21.91], [-11.83, 3.59, 21.91], [-11.83, 2.39, 23.6], [-13.52, 1.2, 23.6], [-13.52, 0.0, 25.3], [-11.84, 3.57, 25.29], [-11.83, 2.35, 26.96], [-13.52, 1.18, 27.02], [-13.48, 4.7, 28.71], [-11.77, 3.54, 28.64], [-8.45, 2.12, 7.07], [-10.14, 1.12, 6.55], [-10.14, 4.78, 8.37], [-8.45, 3.61, 8.39], [-8.45, 2.38, 10.09], [-10.14, 1.19, 10.07], [-10.14, 0.0, 11.77], [-8.45, 3.59, 11.77], [-8.45, 2.39, 13.46], [-10.14, 1.2, 13.46], [-10.14, 0.0, 15.15], [-8.45, 3.59, 15.15], [-8.45, 2.39, 16.84], [-10.14, 1.2, 16.84], [-10.14, 4.78, 18.53], [-8.45, 3.59, 18.53], [-8.45, 2.39, 20.22], [-10.14, 1.2, 20.22], [-10.14, 0.0, 21.91], [-8.45, 3.59, 21.91], [-8.45, 2.39, 23.6], [-10.14, 1.2, 23.6], [-10.14, 4.77, 25.26], [-8.46, 3.59, 25.26], [-8.46, 2.38, 26.91], [-10.13, 1.19, 26.95], [-10.13, 4.71, 28.54], [-8.47, 3.53, 28.65], [-5.07, 2.12, 7.07], [-6.76, 1.12, 6.55], [-6.76, 4.78, 8.37], [-5.07, 3.61, 8.39], [-5.07, 2.38, 10.09], [-6.76, 1.19, 10.07], [-6.76, 0.0, 11.77], [-5.07, 3.59, 11.77], [-5.07, 2.39, 13.46], [-6.76, 1.2, 13.46], [-6.76, 0.0, 15.15], [-5.07, 3.59, 15.15], [-5.07, 2.39, 16.84], [-6.76, 1.2, 16.84], [-6.76, 4.78, 18.53], [-5.07, 3.59, 18.53], [-5.07, 2.39, 20.22], [-6.76, 1.2, 20.22], [-6.76, 0.0, 21.91], [-5.07, 3.59, 21.91], [-5.07, 2.39, 23.6], [-6.76, 1.2, 23.6], [-6.76, 4.76, 25.25], [-5.06, 3.58, 25.28], [-5.07, 2.37, 26.96], [-6.77, 1.22, 26.9], [-6.78, 4.6, 28.34], [-5.14, 3.49, 28.7], [-1.69, 2.12, 7.07], [-3.38, 1.12, 6.55], [-3.38, 4.78, 8.37], [-1.69, 3.61, 8.39], [-1.69, 2.38, 10.09], [-3.38, 1.19, 10.07], [-3.38, 0.0, 11.77], [-1.69, 3.59, 11.77], [-1.69, 2.39, 13.46], [-3.38, 1.2, 13.46], [-3.38, 0.0, 15.15], [-1.69, 3.59, 15.15], [-1.69, 2.39, 16.84], [-3.38, 1.2, 16.84], [-3.38, 4.78, 18.53], [-1.69, 3.59, 18.53], [-1.69, 2.39, 20.22], [-3.38, 1.2, 20.22], [-3.38, 0.0, 21.91], [-1.69, 3.59, 21.91], [-1.69, 2.39, 23.6], [-3.38, 1.2, 23.6], [-3.38, 0.01, 25.31], [-1.7, 3.58, 25.29], [-1.7, 2.4, 27.0], [-3.38, 1.18, 27.04], [-3.43, 4.67, 28.71], [-1.67, 3.53, 28.76], [-15.21, 2.12, 7.07], [-0.0, 1.12, 6.55], [-0.0, 4.78, 8.37], [-15.21, 3.61, 8.39], [-15.21, 2.38, 10.09], [-16.9, 1.19, 10.07], [0.0, 0.0, 11.77], [-15.21, 3.59, 11.77], [-15.21, 2.39, 13.46], [0.0, 1.2, 13.46], [0.0, 0.0, 15.15], [-15.21, 3.59, 15.15], [-15.21, 2.39, 16.84], [0.0, 1.2, 16.84], [0.0, 4.78, 18.53], [-15.21, 3.59, 18.53], [-15.21, 2.39, 20.22], [0.0, 1.2, 20.22], [0.0, 0.0, 21.91], [-15.21, 3.59, 21.91], [-15.21, 2.39, 23.6], [0.0, 1.2, 23.6], [-0.0, 4.77, 25.27], [-15.2, 3.58, 25.28], [-15.21, 2.4, 26.98], [-0.01, 1.23, 26.92], [-0.01, 4.71, 28.47], [-15.23, 3.56, 28.7], [-10.8, 2.45, 53.93], [-8.76, 0.06, 53.13], [-14.62, 0.06, 52.14], [-7.99, 2.45, 51.61], [-13.29, 2.45, 51.51], [-10.93, 0.05, 50.61], [-6.71, 0.06, 49.26], [-9.14, 2.46, 48.95], [-12.29, 2.41, 48.84], [-9.39, 0.09, 47.38], [-12.38, 0.01, 47.24], [-14.94, 2.44, 46.64], [-10.71, 2.44, 45.44], [-8.15, 0.01, 44.85], [-13.62, 0.09, 44.72], [-7.96, 2.4, 43.32], [-13.41, 2.48, 43.18], [-10.86, 0.06, 42.59], [-6.63, 0.05, 41.39], [-9.18, 2.48, 40.8], [-12.18, 2.4, 40.66], [-9.39, 0.09, 39.26], [-12.38, 0.01, 39.12], [-14.94, 2.44, 38.53], [-10.71, 2.44, 37.33], [-8.15, 0.01, 36.74], [-13.62, 0.09, 36.6], [-8.06, 2.38, 35.17], [-13.0, 2.48, 35.03], [-10.73, 0.22, 34.2], [-6.69, 0.11, 33.23], [-9.13, 2.67, 32.52], [-11.63, 3.54, 31.39], [-10.35, 1.26, 30.35], [-13.29, 0.93, 30.77], [-16.71, 1.6, 30.22], [-2.35, 2.45, 53.93], [-0.3, 0.06, 53.13], [-6.17, 0.06, 52.14], [-16.44, 2.45, 51.61], [-4.84, 2.45, 51.51], [-2.48, 0.05, 50.61], [-15.16, 0.06, 49.26], [-0.69, 2.46, 48.95], [-3.84, 2.41, 48.84], [-0.94, 0.09, 47.38], [-3.93, 0.01, 47.24], [-6.48, 2.44, 46.64], [-2.26, 2.44, 45.44], [-16.6, 0.01, 44.85], [-5.17, 0.09, 44.72], [-16.41, 2.4, 43.32], [-4.96, 2.48, 43.18], [-2.41, 0.06, 42.59], [-15.08, 0.05, 41.39], [-0.73, 2.48, 40.8], [-3.73, 2.4, 40.66], [-0.94, 0.09, 39.26], [-3.93, 0.01, 39.12], [-6.48, 2.44, 38.53], [-2.26, 2.44, 37.33], [-16.6, 0.01, 36.74], [-5.17, 0.09, 36.6], [-15.79, 2.38, 35.5], [-4.95, 2.53, 34.89], [-2.49, 0.18, 34.78], [-14.83, 4.71, 33.42], [-0.33, 2.31, 33.03], [-4.05, 3.27, 32.31], [-1.43, 4.55, 32.05], [-3.61, 0.83, 30.85], [-7.03, 1.55, 30.32]], "relaxed_positions_A": [[-11.83, 2.12, 7.07], [-13.52, 1.12, 6.55], [-13.52, 4.78, 8.37], [-11.83, 3.61, 8.39], [-11.83, 2.38, 10.09], [-13.52, 1.19, 10.07], [-13.52, 0.0, 11.77], [-11.83, 3.59, 11.77], [-11.83, 2.39, 13.46], [-13.52, 1.2, 13.46], [-13.52, 0.0, 15.15], [-11.83, 3.59, 15.15], [-11.83, 2.39, 16.84], [-13.52, 1.2, 16.84], [-13.52, 4.78, 18.53], [-11.83, 3.59, 18.53], [-11.83, 2.39, 20.22], [-13.52, 1.2, 20.22], [-13.52, 0.0, 21.91], [-11.83, 3.59, 21.91], [-11.83, 2.39, 23.6], [-13.52, 1.2, 23.6], [-13.53, -0.0, 25.3], [-11.84, 3.58, 25.29], [-11.83, 2.35, 26.95], [-13.53, 1.18, 27.02], [-13.48, 4.71, 28.71], [-11.77, 3.54, 28.63], [-8.45, 2.12, 7.07], [-10.14, 1.12, 6.55], [-10.14, 4.78, 8.37], [-8.45, 3.61, 8.39], [-8.45, 2.38, 10.09], [-10.14, 1.19, 10.07], [-10.14, 0.0, 11.77], [-8.45, 3.59, 11.77], [-8.45, 2.39, 13.46], [-10.14, 1.2, 13.46], [-10.14, 0.0, 15.15], [-8.45, 3.59, 15.15], [-8.45, 2.39, 16.84], [-10.14, 1.2, 16.84], [-10.14, 4.78, 18.53], [-8.45, 3.59, 18.53], [-8.45, 2.39, 20.22], [-10.14, 1.2, 20.22], [-10.14, 0.0, 21.91], [-8.45, 3.59, 21.91], [-8.45, 2.39, 23.6], [-10.14, 1.2, 23.6], [-10.15, 4.76, 25.27], [-8.45, 3.59, 25.27], [-8.46, 2.38, 26.91], [-10.14, 1.21, 26.95], [-10.14, 4.7, 28.52], [-8.47, 3.56, 28.64], [-5.07, 2.12, 7.07], [-6.76, 1.12, 6.55], [-6.76, 4.78, 8.37], [-5.07, 3.61, 8.39], [-5.07, 2.38, 10.09], [-6.76, 1.19, 10.07], [-6.76, 0.0, 11.77], [-5.07, 3.59, 11.77], [-5.07, 2.39, 13.46], [-6.76, 1.2, 13.46], [-6.76, 0.0, 15.15], [-5.07, 3.59, 15.15], [-5.07, 2.39, 16.84], [-6.76, 1.2, 16.84], [-6.76, 4.78, 18.53], [-5.07, 3.59, 18.53], [-5.07, 2.39, 20.22], [-6.76, 1.2, 20.22], [-6.76, 0.0, 21.91], [-5.07, 3.59, 21.91], [-5.07, 2.39, 23.6], [-6.76, 1.2, 23.6], [-6.76, 4.76, 25.25], [-5.06, 3.58, 25.29], [-5.08, 2.4, 26.98], [-6.76, 1.22, 26.91], [-6.78, 4.65, 28.41], [-5.15, 3.51, 28.75], [-1.69, 2.12, 7.07], [-3.38, 1.12, 6.55], [-3.38, 4.78, 8.37], [-1.69, 3.61, 8.39], [-1.69, 2.38, 10.09], [-3.38, 1.19, 10.07], [-3.38, 0.0, 11.77], [-1.69, 3.59, 11.77], [-1.69, 2.39, 13.46], [-3.38, 1.2, 13.46], [-3.38, 0.0, 15.15], [-1.69, 3.59, 15.15], [-1.69, 2.39, 16.84], [-3.38, 1.2, 16.84], [-3.38, 4.78, 18.53], [-1.69, 3.59, 18.53], [-1.69, 2.39, 20.22], [-3.38, 1.2, 20.22], [-3.38, 0.0, 21.91], [-1.69, 3.59, 21.91], [-1.69, 2.39, 23.6], [-3.38, 1.2, 23.6], [-3.38, 0.01, 25.32], [-1.7, 3.59, 25.31], [-1.7, 2.41, 27.02], [-3.39, 1.19, 27.05], [-3.43, 4.69, 28.72], [-1.67, 3.56, 28.79], [-15.21, 2.12, 7.07], [-0.0, 1.12, 6.55], [-0.0, 4.78, 8.37], [-15.21, 3.61, 8.39], [-15.21, 2.38, 10.09], [-16.9, 1.19, 10.07], [0.0, 0.0, 11.77], [-15.21, 3.59, 11.77], [-15.21, 2.39, 13.46], [0.0, 1.2, 13.46], [0.0, 0.0, 15.15], [-15.21, 3.59, 15.15], [-15.21, 2.39, 16.84], [0.0, 1.2, 16.84], [0.0, 4.78, 18.53], [-15.21, 3.59, 18.53], [-15.21, 2.39, 20.22], [0.0, 1.2, 20.22], [0.0, 0.0, 21.91], [-15.21, 3.59, 21.91], [-15.21, 2.39, 23.6], [0.0, 1.2, 23.6], [-0.01, 4.77, 25.28], [-15.21, 3.58, 25.29], [-15.21, 2.4, 26.98], [-0.01, 1.23, 26.94], [-0.01, 4.72, 28.51], [-15.23, 3.57, 28.72], [-10.74, 2.43, 53.91], [-8.69, 0.04, 53.11], [-14.55, 0.04, 52.12], [-7.92, 2.43, 51.59], [-13.23, 2.43, 51.48], [-10.86, 0.03, 50.59], [-6.65, 0.04, 49.24], [-9.08, 2.44, 48.92], [-12.23, 2.39, 48.81], [-9.33, 0.07, 47.35], [-12.31, -0.01, 47.21], [-14.87, 2.42, 46.62], [-10.65, 2.42, 45.42], [-8.09, -0.01, 44.83], [-13.56, 0.07, 44.69], [-7.89, 2.38, 43.3], [-13.34, 2.46, 43.16], [-10.8, 0.04, 42.57], [-6.56, 0.03, 41.37], [-9.12, 2.46, 40.77], [-12.12, 2.38, 40.63], [-9.33, 0.07, 39.24], [-12.31, -0.01, 39.1], [-14.87, 2.42, 38.51], [-10.65, 2.42, 37.31], [-8.09, -0.01, 36.72], [-13.56, 0.07, 36.58], [-8.0, 2.38, 35.13], [-12.93, 2.44, 34.98], [-10.66, 0.17, 34.2], [-6.59, 0.08, 33.21], [-9.02, 2.61, 32.45], [-11.61, 3.57, 31.44], [-10.39, 1.25, 30.34], [-13.32, 0.96, 30.78], [-16.62, 1.57, 30.27], [-2.28, 2.43, 53.91], [-0.24, 0.04, 53.11], [-6.1, 0.04, 52.12], [-16.38, 2.43, 51.59], [-4.78, 2.43, 51.48], [-2.41, 0.03, 50.59], [-15.1, 0.04, 49.24], [-0.63, 2.44, 48.92], [-3.78, 2.39, 48.81], [-0.88, 0.07, 47.35], [-3.86, -0.01, 47.21], [-6.42, 2.42, 46.62], [-2.2, 2.42, 45.42], [-16.54, -0.01, 44.83], [-5.11, 0.07, 44.69], [-16.34, 2.38, 43.3], [-4.89, 2.46, 43.16], [-2.35, 0.04, 42.57], [-15.01, 0.03, 41.37], [-0.67, 2.46, 40.77], [-3.67, 2.38, 40.63], [-0.88, 0.07, 39.24], [-3.86, -0.01, 39.1], [-6.42, 2.42, 38.51], [-2.2, 2.42, 37.31], [-16.54, -0.01, 36.72], [-5.11, 0.07, 36.58], [-15.73, 2.37, 35.48], [-4.92, 2.49, 34.9], [-2.43, 0.14, 34.69], [-14.83, 4.65, 33.39], [-0.35, 2.28, 33.08], [-4.02, 3.3, 32.32], [-1.42, 4.43, 31.88], [-3.62, 0.87, 30.86], [-7.1, 1.5, 30.26]], "largest_force_eV_per_A": 0.017}, "notes_on_the_results": {"warnings": ["The joined cell has next to no gap in r²SCAN, so the offsets depend on how the states there are filled.", "The joined cell has rearranged, moving an atom of Tl in TlAgTe by 1.9 Å, and another search could end elsewhere.", "Alone, the slab of TlAgTe has rearranged, moving an atom of Ag by 1.2 Å. Its bare levels are that slab's, and the work is measured against it."]}, "run_times": ["structure search with the learned potential PET-MAD and D3 (212 atoms): 672 s on 16 vCPUs (AMD EPYC).", "r²SCAN+rVV10 potentials and edges of a bulk crystal in our DFT code, 2 runs (2 to 12 atoms): 4 to 13 s each on 16 vCPUs (AMD EPYC).", "HSE06 band edges of a bulk crystal in our DFT code, 2 runs (2 to 12 atoms): 8 to 20 s each on 16 vCPUs (AMD EPYC, Intel Xeon).", "r²SCAN+rVV10 relaxation of a slab in our DFT code, 7 runs (72 to 212 atoms): 160 to 2,229 s each on 16 vCPUs (Intel Xeon).", "r²SCAN+rVV10 single point of a slab in our DFT code, 7 runs (72 to 212 atoms): 124 to 753 s each on 16 vCPUs (Intel Xeon)."]}